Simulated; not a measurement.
{"reaction": "Co(CO)3 + Si2H6 → Co(SiH3)2(CO)3", "what": "Oxidative addition in the gas: the metal inserts into the Si–SiH3 bond of Si2H6.", "about": "One reaction of two uncharged molecules in the gas. The first is a precursor for atomic layer or chemical vapour deposition, a fragment of one or the product of its earlier exchanges, and the other a co-reactant, etchant, by-product or radical that it may meet. Such reactions run where doses overlap, and are only analogues of those on a surface. The reaction was listed by rule, so the same pair may react faster in another way, and its molecules may never have been made. Each is taken as a monomer, though some, such as BH3 and many of Al's, dimerise. Formulas show which atoms are joined, and no multiple bonds.", "method": {"program": "PySCF 2.15.1, in Gaussian basis sets with density fitting. Elements beyond Kr have scalar-relativistic core potentials, and lighter ones no relativity.", "search": "The learned potential OrbMol-v2 searched each molecule's shapes, conformers and spins. It sought the path from random guesses with the bonds half made, and by drawing the free molecules together, and followed each saddle down on both sides. Isomers of one complex are taken to interconvert freely.", "structures": "The lowest few forms of each molecule and the lowest path's saddles were relaxed in ωB97X-D3(BJ), in def2-TZVP with def2-SVP on C and H. So were that path's intermediates, and the reactants' complex and the deepest one where the potential binds them by over 34 kJ/mol, in one whole spin. That functional also gave the harmonic vibrations (by finite differences), the dipoles, the Mayer bond orders and the Hirshfeld charges, whose free atoms are spherical, spin-restricted Hartree–Fock ones.", "energies": "Single points on those structures in def2-TZVPD, with no counterpoise correction. ωB97M-V is the main method, and each molecule has the spin that is lowest in it. Open shells are unrestricted, and so is a singlet saddle, pair's complex or molecule with a partly filled d shell, where ωB97X-D3(BJ) finds that lower. Those states were tested for stability only in that functional, from which the others start. The d⁰ molecules of Cr, Ru and Os were tested too, unless a doubt says otherwise, but are taken as open shells only where all four functionals prefer that by 8 kJ/mol or more, since exact exchange favours it. Other singlet molecules are restricted and untested. r²SCAN has no exact exchange, and usually puts barriers too low. Spin–orbit coupling is left out, but for the levels of free O, OH and halogen atoms, which are from separate first-order PBE0 runs in our DFT code.", "thermal_terms": "Ideal gases at 1 bar, of rigid rotors with unscaled harmonic vibrations, each in one conformer. The entropy of modes under about 100 cm⁻¹ is damped by Grimme's formula. All the methods share these terms.", "rates": "Transition-state theory from the free reactants over each saddle, with Eckart's tunnelling. That is in series with their meeting, as hard spheres 5 Å across, and with the products' parting, by detailed balance with such a meeting (or for a single product, with its falling apart at kT/h). They're forward rates, in the limit of high pressure, with any complex in a steady state. An error of 10 kJ/mol changes one eightfold at 300 °C. The shared entropies' error can be tenfold too, and isn't in the spread."}, "known_errors": ["Against measurements on small molecules, ωB97M-V missed three of our five marks. Its reaction enthalpies are off by 7 kJ/mol on average (8%) in 27 cases with no transition metal, which passed, and by 20 (24%) in 14 with one, which missed. Its 16 rates of abstraction are off threefold on average, which passed. Its 12 other rates are off twentyfold, and their changes between like cases by 106%, which missed. The worst are its only two of transition metals: Ti(NMe2)4 with NH3 is ten million times too slow, for no known reason, and Fe(CO)4 with H2, which changes spin, 20,000 times too fast. Its 20 activation energies are off by 7 kJ/mol (42%), which missed. In that order CCSD(T), which lacks that Ti case, is off by 6%, 16%, elevenfold, eightfold and 21%. Four more cases have no calculated rate. Nearly all the rates are of silanes and germanes, and none is of Mo, W, Ru, Rh or Ir, nor of an exchange between centres, a silylation, an addition to an oxo or a transfer of O.", "In 47 random cases with a rate, most of them small, a separate search from other random starts gave one over ten times higher in 1 (2%), by 300,000 times, and over ten times lower in 2.", "DFT refines only the potential's lowest saddle for a stage, unless that fails. "], "molecules": {"Co(CO)3": {"spin": "doublet", "charges_e": ["Co +0.06"], "dipole_D": 0.0, "symmetry_number": 6}, "Si2H6": {"spin": "singlet", "reacting_bonds": ["Si–Si 2.33 Å, order 0.95"], "charges_e": ["Si +0.20"], "dipole_D": 0.0, "symmetry_number": 6}, "Co(SiH3)2(CO)3": {"spin": "doublet", "reacting_bonds": ["Co–Si 2.32 Å, order 0.70", "Co–Si 2.31 Å, order 0.72"], "charges_e": ["Co -0.07"], "dipole_D": 1.97, "symmetry_number": 1}}, "the_parted_bond_in_the_product": "Si–Si 2.80 Å, order 0.32", "reaction_enthalpy_at_298_K_kJ_mol": {"ωB97M-V": -73.7, "PW6B95-D3(BJ)": -64.5, "PBE0-D3(BJ)": -72.3, "r²SCAN-D4": -88.4, "range": "23.9 kJ/mol, 32% of their mean size", "signs": "agree"}, "of_which_zero_point_kJ_mol": 10.0, "reaction_entropy_at_298_K_J_mol_K": -162.9, "ωB97M-V_reaction_free_energy_at_1_bar_kJ_mol": {"100 °C": -12.5, "200 °C": 4.3, "300 °C": 21.0, "400 °C": 37.6}, "paths": [{"whole_spin": "doublet", "tries": 192, "path": "The lowest that one search found. A lower one may exist.", "another_search": "Those tries were in two searches, and the other's path is 5.6 powers of ten slower at 300 °C in ωB97M-V.", "stages": [{"saddle_between": "the reactants' complex and the product, by descents on the potential, whose saddle is like this one", "imaginary_mode_cm-1": "230i", "enthalpy_over_the_free_reactants_at_298_K_kJ_mol": {"ωB97M-V": -23.0, "PW6B95-D3(BJ)": -25.1, "PBE0-D3(BJ)": -28.7, "r²SCAN-D4": -46.7, "range": "23.7 kJ/mol, 77% of their mean size", "signs": "agree"}, "of_which_zero_point_kJ_mol": 4.5, "entropy_at_298_K_J_mol_K": -160.7, "parting": ["Si–Si 2.43 Å, order 0.70"], "forming": ["Co–Si 2.27 Å, order 0.59", "Co–Si 2.56 Å, order 0.41"], "other_bonds_between_the_two": ["Co–H 1.98 Å, order 0.17"], "charge_on_the_first_reactants_atoms_e": -0.03, "spin_on_them": 0.88, "structure_Å": "Co 0.00 0.00 0.00; C -0.83 1.04 -1.23; O -1.39 1.68 -1.99; C 0.13 0.98 1.59; O 0.18 1.57 2.57; C -1.23 -1.18 0.74; O -1.97 -1.91 1.22; Si 2.01 -1.03 -0.27; H 2.52 -1.85 0.85; H 2.96 -1.15 -1.40; H 1.93 0.47 -0.03; Si 0.29 -1.78 -1.82; H 0.95 -3.12 -1.85; H 0.63 -1.11 -3.10; H -1.16 -2.07 -1.78"}], "lowest_complexes_found": [{"what": "the reactants' complex", "enthalpy_over_the_free_reactants_at_298_K_kJ_mol": {"ωB97M-V": -54.0, "PW6B95-D3(BJ)": -49.9, "PBE0-D3(BJ)": -61.1, "r²SCAN-D4": -77.1, "range": "27.2 kJ/mol, 45% of their mean size", "signs": "agree"}, "entropy_at_298_K_J_mol_K": -141.7, "parting": ["Si–Si 2.33 Å, order 0.93"], "forming": ["Co–Si 3.50 Å, order 0.05", "Co–Si 2.36 Å, order 0.58"], "other_bonds_between_the_two": ["Co–H 1.57 Å, order 0.41"], "charge_on_the_first_reactants_atoms_e": 0.04, "spin_on_them": 0.97}]}], "rates": {"°C": [100, 200, 300, 400], "log10_rate_constant_cm3_per_molecule_and_s": {"ωB97M-V": [-11.6, -12.2, -12.5, -12.7], "PW6B95-D3(BJ)": [-11.4, -12.0, -12.3, -12.5], "PBE0-D3(BJ)": [-10.9, -11.6, -12.0, -12.3], "r²SCAN-D4": [-9.5, -9.8, -10.4, -10.9], "range": [2.1, 2.4, 2.1, 1.8]}, "ωB97M-V_log10_chance_per_collision": [-2.2, -2.8, -3.1, -3.4], "ωB97M-V_limited_at_300_°C_by": "a saddle", "ωB97M-V_tunnelling_factor_at_the_highest_saddle": [1.0, 1.0, 1.0, 1.0]}, "doubts": ["A single product has to lose its energy in collisions, so at a reactor's low pressure the rate can be far lower, or the product may fall apart in another way.", "Some of these results are doubtful; see the notes after them."], "notes_on_the_results": {"doubts": ["Its highest saddle lies below the free reactants in electronic energy, where transition-state theory overstates the rate. No barrier was sought on the way into the complex before it.", "In the product the parted bond is only 0.47 Å longer than it was, so some of it remains, as a bridge or as in a σ complex."]}, "run_times": ["search over shapes, conformers and spins, with the learned potential OrbMol-v2, 3 runs (7 to 15 atoms): 16 to 69 s each on 4 vCPUs (AMD EPYC, Intel Xeon).", "ωB97X-D3(BJ) relaxations and vibrations, and single points in four functionals, in PySCF (7 atoms): 1,132 s on 16 vCPUs (AMD EPYC).", "ωB97X-D3(BJ) relaxations and vibrations, and single points in four functionals, in PySCF (8 atoms): 60 s on 4 vCPUs (AMD EPYC).", "ωB97X-D3(BJ) relaxations and vibrations, and single points in four functionals, in PySCF (15 atoms): 4,385 s on 8 vCPUs (Intel Xeon).", "search for a reaction's path, with the learned potential OrbMol-v2, 2 runs (15 atoms): 377 to 413 s each on 16 vCPUs (AMD EPYC, Intel Xeon).", "ωB97X-D3(BJ) saddle search and vibrations, and single points in four functionals, in PySCF, 2 runs (15 atoms): 2,472 to 2,911 s each on 8 vCPUs (AMD EPYC, Intel Xeon).", "ωB97X-D3(BJ) relaxation of a complex, its vibrations, and single points in four functionals, in PySCF, 2 runs (15 atoms): 2,656 to 3,004 s each on 8 vCPUs (AMD EPYC, Intel Xeon)."]}